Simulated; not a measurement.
{"material": "Cmcm YGe(111) on C2/m Al₂O₃(100)", "family": "metals on semiconductors and insulators", "design": {"substrate": "Al2O3 C2/m", "film": "YGe", "fit": 1}, "method": "One abrupt interface between two stoichiometric slabs in vacuum, at 0 K, with the film strained to the substrate. Indices are on the axes of each space group's standard setting. Each crystal was relaxed beforehand in r²SCAN+rVV10 in VASP. The learned potential PET-MAD ranked its faces and endings, and with D3 chose the arrangement, and but for magnetic metals and some other magnets set the film's thinning and inner displacements and each slab's far face, which DFT holds as they are. r²SCAN+rVV10 in our DFT code (PAW, 480 eV, dipole correction) relaxed up to 6 Å on each side of the interface, and the same atoms of each slab alone, for up to three pairs of endings. The values are those of the pair with the highest work of separation less the cost of its two cuts, which is the potential's less what the bare slabs gain in DFT. Band edges are those of the unstrained bulk crystals in HSE06, plus any spin–orbit shift from r²SCAN in VASP, lined up by the atoms' potentials in each slab's middle, and followed to the interface along any field there.", "check_against_measurements": {"summary": "The barriers were compared with published measurements on 249 pairs, whatever face was measured and with a pair's two barriers related by its measured gap, and were 0.45 eV off for electrons and 0.53 for holes (root mean square), with the largest misses on wide gaps. Their differences between two substrates under one metal beat predicting none, though for electrons only narrowly without the gaps of over 5 eV, but those between two metals on one substrate didn't: they were 0.44 eV off against 0.38, though 70% of those measured at 0.2 eV or more had the right sign. The works were compared with those of 62 pairs, mostly from liquid drops on ceramics or glass and then raised by 28% (the median by which the solid metals' calculated surface energies exceed their liquids' measured surface tensions), and were 0.76 J/m² too high on average, most of all on nitrides, SiC and diamond, and their differences were worse than predicting none (1.04 against 0.54 J/m²). The dipole is unchecked. Where two metals' barriers were calculated to differ by 0.65 eV or more, the measured difference was typically a third of that, so a ranking of metals is the calculation's, and may not hold in real contacts. The 25 electron barriers that were calculated at 0.6 eV or less, with 1.5 eV or more for holes, were 0.5 eV too low on average. About a fifth of the library was added after this comparison: most of its magnets, ordered alloys and semimetals, every crystal of over 24 atoms, and those with Pr, Nd or a noble gas. Eleven electron barriers with those metals, seven of them Cr's, were then 0.77 eV off, or 0.43 without Cr on BN, which was 2.2 eV too low. Three more were stopped unfinished.", "properties": {"electron barrier": {"bar": "missed, with an error in a change of substrate of 0.63 eV, against a bar of 0.40 and 1.31 for predicting no change", "least_change_taken_as_resolved": "0.65 eV"}, "hole barrier": {"bar": "missed, with an error in a change of substrate of 0.80 eV, against a bar of 0.40 and 1.71 for predicting no change", "least_change_taken_as_resolved": "0.8 eV"}}, "failed": {"a barrier's change between two metals on one substrate": "an error of 0.44 eV, against a bar of 0.40 and 0.38 for predicting no change", "work of separation": "an error in a change of 1.04 J/m², against a bar of 0.45 and 0.54 for predicting no change"}}, "known_limit": "Against measurements of liquid metals on crystals with a gap, this method's works of separation did worse than predicting no change. They are those of ideal, clean faces, and can be many times the measured ones, above all on diamond, SiC and nitrides. Our DFT code often warns that a k-mesh, which is shifted off Γ, lacks the crystal's symmetry. For 107 bulk crystals with that warning, the HSE06 gaps were within 0.1 eV of VASP's. Its effect on the slabs is untested.", "warnings": ["Nothing tests how far the two crystals would react in time, or whether this interface could be grown. Other faces, endings or oxygen contents can give very different values."], "substrate": {"formula": "Al2O3", "space_group": "C2/m", "lattice_lengths_A": [11.754, 2.903, 5.61], "face": "(100)", "cells_in_the_ending": 1, "outer_planes_before_relaxing": "AlO₂, Al at 0.9 Å, O₂ at 2.0 Å", "on_the_relaxed_bare_face": "each element's outermost atom lies at a depth of 0.0 Å for O and 0.3 Å for Al", "hse06_gap_eV": 6.64, "r2scan_rvv10_gap_without_spin_orbit_coupling_eV": 5.57, "spin_orbit_coupling_included": false, "bare_ionisation_energy_eV": 7.94, "bare_electron_affinity_eV": 1.3}, "film": {"formula": "YGe", "space_group": "Cmcm", "lattice_lengths_A": [4.276, 10.685, 3.942], "face": "(111)", "cells_in_the_ending": 1, "outer_planes_before_relaxing": "YGe, YGe at 0.8 Å, YGe at 2.9 Å", "on_the_relaxed_bare_face": "each element's outermost atom lies at a depth of 0.0 Å for Ge and 0.3 Å for Y", "note": "The lattice lengths are the unstrained crystal's, and the bare levels the strained film's.", "bare_work_function_eV": 3.75}, "fit": "2 cells of YGe(111) on 4 of Al₂O₃(100), with [10-1] along [010], in 65.1 Å² and 200 atoms; the film is strained by +1.9% and −0.7% in the plane and −0.1% along its normal", "values": {"electron_barrier_eV": 2.13, "hole_barrier_eV": 4.5, "work_of_separation_J_per_m2": 0.57, "shortest_distance_across_A": 2.53, "interface_dipole_eV": 0.32}, "standard_errors": {}, "definitions": {"electron_barrier_eV": "The substrate's conduction edge less the Fermi level.", "hole_barrier_eV": "The Fermi level less the substrate's valence edge.", "work_of_separation_J_per_m2": "The energy to part the interface into two relaxed slabs, with the film still strained.", "shortest_distance_across_A": "The shortest distance between an atom of the substrate and one of the film.", "interface_dipole_eV": "How far joining raises the film's levels against the substrate's, from where a common vacuum level puts them."}, "search": ["the learned potential PET-MAD, with D3's dispersion, relaxed 32 placings, and has a work of separation of 0.64 J/m² for this one", "Al₂O₃ ends, before relaxing and in one cell of its face, in AlO₂, Al at 0.9 Å, O₂ at 2.0 Å", "YGe ends, before relaxing and in one cell of its face, in YGe, YGe at 0.8 Å, YGe at 2.9 Å"], "other_endings": [], "bonding": "shortest distance across 2.53 Å (Y–O, the film's atom first); contacts within 1.17 times their covalent radii and 0.7 Å of both atoms' shortest: Y–O 3.1 per nm² at 2.53 Å, Ge–Al 1.5 per nm² at 2.82 Å", "structure": {"cell_A": [[-5.806, 0.0, 0.0], [-2.903, -11.219, 0.0], [0.0, 0.0, 50.4]], "symbols": "O O Al Al O O Al Al O O O O Al Al O O Al Al O O O O Al Al O O Al Al O O O O Al Al O O Al Al O O O O Al Al O O Al Al O O O O Al Al O O Al Al O O O O Al Al O O Al Al O O O O Al Al O O Al Al O O O O Al Al O O Al Al O O O O Al Al O O Al Al O O O O Al Al O O Al Al O O O O Al Al O O Al Al O O O O Al Al O O Al Al O O O O Al Al O O Al Al O O O O Al Al O O Al Al O O O O Al Al O O Al Al O O Ge Y Y Ge Ge Y Y Ge Ge Y Y Ge Ge Y Y Ge Ge Y Y Ge Ge Y Y Ge Ge Y Y Ge Ge Y Y Ge Ge Y Y Ge Ge Y Y Ge", "substrate_atoms": 160, "positions_from_the_learned_potential_A": [[-4.35, -4.47, 7.41], [-4.35, -1.3, 7.43], [-5.81, -0.08, 7.67], [-4.35, -2.89, 8.25], [-5.81, -2.91, 9.26], [-5.8, -0.05, 9.49], [-4.35, -0.09, 10.45], [-5.8, -2.81, 11.14], [-4.35, -1.64, 11.24], [-4.35, -4.16, 11.34], [-5.81, -2.97, 13.09], [-2.9, -5.5, 13.22], [-4.35, -4.33, 13.26], [-5.81, -1.45, 14.03], [-4.35, -1.5, 15.01], [-4.35, -4.2, 15.12], [-5.81, -4.25, 16.1], [-4.35, -1.37, 16.87], [-5.81, -0.2, 16.91], [-2.9, -2.73, 17.04], [-4.35, -1.55, 18.79], [-4.35, -4.08, 18.92], [-5.81, -2.9, 18.96], [-4.35, -0.02, 19.73], [-5.81, -0.07, 20.71], [-5.81, -2.78, 20.82], [-4.35, -2.83, 21.8], [-5.81, -5.56, 22.57], [-4.35, -4.38, 22.61], [-4.35, -1.3, 22.74], [-5.8, -0.12, 24.52], [-2.9, -2.64, 24.62], [-4.36, -1.47, 24.65], [-5.83, -4.2, 25.43], [-4.33, -4.25, 26.36], [-4.36, -1.36, 26.54], [-2.94, -1.37, 27.55], [-4.37, -4.26, 28.15], [-3.04, -2.9, 28.55], [-2.89, -5.45, 28.46], [-1.45, -4.47, 7.41], [-1.45, -1.3, 7.43], [-2.9, -0.08, 7.67], [-1.45, -2.89, 8.25], [-2.9, -2.91, 9.26], [-2.9, -0.05, 9.49], [-1.45, -0.09, 10.45], [-2.9, -2.81, 11.14], [-1.45, -1.64, 11.24], [-1.45, -4.16, 11.34], [-2.9, -2.97, 13.09], [-5.81, -5.5, 13.22], [-1.45, -4.33, 13.26], [-2.9, -1.45, 14.03], [-1.45, -1.5, 15.01], [-1.45, -4.2, 15.12], [-2.9, -4.25, 16.1], [-1.45, -1.37, 16.87], [-2.9, -0.2, 16.91], [-5.81, -2.73, 17.04], [-1.45, -1.55, 18.79], [-1.45, -4.08, 18.92], [-2.9, -2.9, 18.96], [-1.45, -0.02, 19.73], [-2.9, -0.07, 20.71], [-2.9, -2.78, 20.82], [-1.45, -2.83, 21.8], [-2.9, -5.56, 22.57], [-1.45, -4.38, 22.61], [-1.45, -1.3, 22.74], [-2.91, -0.13, 24.5], [-5.82, -2.64, 24.65], [-1.46, -1.47, 24.65], [-2.88, -4.2, 25.38], [-1.48, -4.24, 26.44], [-1.49, -1.38, 26.57], [-5.82, -1.41, 27.51], [-1.41, -4.22, 28.33], [-5.77, -3.01, 28.25], [-5.78, -5.48, 28.42], [-4.35, -10.08, 7.41], [-4.35, -6.91, 7.43], [-5.81, -5.69, 7.67], [-4.35, -8.5, 8.25], [-5.81, -8.52, 9.26], [-5.8, -5.66, 9.49], [-4.35, -5.7, 10.45], [-5.8, -8.42, 11.14], [-4.35, -7.25, 11.24], [-4.35, -9.77, 11.34], [-5.81, -8.58, 13.09], [-2.9, -11.11, 13.22], [-4.35, -9.94, 13.26], [-5.81, -7.06, 14.03], [-4.35, -7.11, 15.01], [-4.35, -9.81, 15.12], [-5.81, -9.86, 16.1], [-4.35, -6.98, 16.87], [-5.81, -5.81, 16.91], [-2.9, -8.34, 17.04], [-4.35, -7.16, 18.79], [-4.35, -9.69, 18.92], [-5.81, -8.51, 18.96], [-4.35, -5.63, 19.73], [-5.81, -5.68, 20.71], [-5.81, -8.39, 20.82], [-4.35, -8.44, 21.8], [-5.81, -11.17, 22.57], [-4.35, -9.99, 22.61], [-4.35, -6.91, 22.74], [-5.81, -5.73, 24.52], [-2.89, -8.25, 24.63], [-4.35, -7.08, 24.65], [-5.82, -9.82, 25.38], [-4.36, -9.86, 26.34], [-4.34, -6.96, 26.54], [-2.89, -6.99, 27.51], [-4.33, -9.86, 28.12], [-2.94, -8.6, 28.24], [-2.94, -11.11, 28.46], [-7.26, -10.08, 7.41], [-7.26, -6.91, 7.43], [-2.9, -5.69, 7.67], [-7.26, -8.5, 8.25], [-2.9, -8.52, 9.26], [-2.9, -5.66, 9.49], [-7.26, -5.7, 10.45], [-2.9, -8.42, 11.14], [-7.26, -7.25, 11.24], [-7.26, -9.77, 11.34], [-2.9, -8.58, 13.09], [-5.81, -11.11, 13.22], [-7.26, -9.94, 13.26], [-2.9, -7.06, 14.03], [-7.26, -7.11, 15.01], [-7.26, -9.81, 15.12], [-2.9, -9.86, 16.1], [-7.26, -6.98, 16.87], [-2.9, -5.81, 16.91], [-5.81, -8.34, 17.04], [-7.26, -7.16, 18.79], [-7.26, -9.69, 18.92], [-2.9, -8.51, 18.96], [-7.26, -5.63, 19.73], [-2.9, -5.68, 20.71], [-2.9, -8.39, 20.82], [-7.26, -8.44, 21.8], [-2.9, -11.17, 22.57], [-7.26, -9.99, 22.61], [-7.26, -6.91, 22.74], [-2.89, -5.74, 24.5], [-5.8, -8.25, 24.62], [-7.25, -7.08, 24.65], [-2.87, -9.8, 25.41], [-7.23, -9.84, 26.44], [-7.22, -6.99, 26.57], [-5.77, -7.02, 27.54], [-7.29, -9.83, 28.34], [-5.67, -8.52, 28.54], [-5.81, -11.03, 28.42], [-5.65, -8.32, 42.99], [-2.81, -8.91, 42.74], [-4.3, -5.63, 42.2], [-7.18, -6.32, 42.18], [-2.66, -7.61, 40.15], [-5.57, -8.2, 40.02], [-6.96, -4.91, 39.42], [-4.06, -5.47, 39.27], [-5.36, -6.84, 37.39], [-2.45, -7.41, 37.24], [-3.83, -4.12, 36.63], [-6.74, -4.7, 36.47], [-2.25, -6.04, 34.57], [-5.14, -6.63, 34.43], [-8.0, -8.94, 33.89], [-3.66, -3.92, 33.68], [-4.95, -5.18, 31.7], [-2.07, -5.86, 31.63], [-5.15, -8.21, 30.95], [-8.0, -8.87, 31.0], [-4.2, -2.71, 42.99], [-1.36, -3.3, 42.74], [-2.85, -0.02, 42.2], [-5.73, -0.71, 42.18], [-1.21, -2.0, 40.15], [-4.11, -2.59, 40.02], [-8.41, -10.52, 39.42], [-5.51, -11.08, 39.27], [-3.9, -1.23, 37.39], [-1.0, -1.8, 37.24], [-5.29, -9.73, 36.63], [-8.19, -10.31, 36.47], [-0.79, -0.44, 34.58], [-3.69, -1.03, 34.44], [-6.55, -3.33, 33.89], [-5.11, -9.52, 33.69], [-6.4, -10.82, 31.77], [-0.59, -0.25, 31.62], [-3.49, -2.6, 30.98], [-6.52, -3.26, 31.02]], "relaxed_positions_A": [[-4.35, -4.47, 7.41], [-4.35, -1.3, 7.43], [-5.81, -0.08, 7.67], [-4.35, -2.89, 8.25], [-5.81, -2.91, 9.26], [-5.8, -0.05, 9.49], [-4.35, -0.09, 10.45], [-5.8, -2.81, 11.14], [-4.35, -1.64, 11.24], [-4.35, -4.16, 11.34], [-5.81, -2.97, 13.09], [-2.9, -5.5, 13.22], [-4.35, -4.33, 13.26], [-5.81, -1.45, 14.03], [-4.35, -1.5, 15.01], [-4.35, -4.2, 15.12], [-5.81, -4.25, 16.1], [-4.35, -1.37, 16.87], [-5.81, -0.2, 16.91], [-2.9, -2.73, 17.04], [-4.35, -1.55, 18.79], [-4.35, -4.08, 18.92], [-5.81, -2.9, 18.96], [-4.35, -0.02, 19.73], [-5.81, -0.07, 20.71], [-5.81, -2.78, 20.82], [-4.35, -2.83, 21.8], [-5.81, -5.56, 22.57], [-4.35, -4.38, 22.61], [-4.35, -1.3, 22.74], [-5.8, -0.12, 24.51], [-2.9, -2.65, 24.6], [-4.36, -1.48, 24.67], [-5.83, -4.2, 25.46], [-4.33, -4.25, 26.36], [-4.35, -1.36, 26.53], [-2.93, -1.37, 27.57], [-4.38, -4.26, 28.17], [-3.02, -2.9, 28.55], [-2.89, -5.44, 28.45], [-1.45, -4.47, 7.41], [-1.45, -1.3, 7.43], [-2.9, -0.08, 7.67], [-1.45, -2.89, 8.25], [-2.9, -2.91, 9.26], [-2.9, -0.05, 9.49], [-1.45, -0.09, 10.45], [-2.9, -2.81, 11.14], [-1.45, -1.64, 11.24], [-1.45, -4.16, 11.34], [-2.9, -2.97, 13.09], [-5.81, -5.5, 13.22], [-1.45, -4.33, 13.26], [-2.9, -1.45, 14.03], [-1.45, -1.5, 15.01], [-1.45, -4.2, 15.12], [-2.9, -4.25, 16.1], [-1.45, -1.37, 16.87], [-2.9, -0.2, 16.91], [-5.81, -2.73, 17.04], [-1.45, -1.55, 18.79], [-1.45, -4.08, 18.92], [-2.9, -2.9, 18.96], [-1.45, -0.02, 19.73], [-2.9, -0.07, 20.71], [-2.9, -2.78, 20.82], [-1.45, -2.83, 21.8], [-2.9, -5.56, 22.57], [-1.45, -4.38, 22.61], [-1.45, -1.3, 22.74], [-2.91, -0.13, 24.49], [-5.82, -2.65, 24.64], [-1.46, -1.47, 24.68], [-2.89, -4.2, 25.4], [-1.48, -4.23, 26.44], [-1.49, -1.39, 26.56], [-5.82, -1.41, 27.51], [-1.41, -4.21, 28.35], [-5.77, -3.0, 28.24], [-5.78, -5.48, 28.41], [-4.35, -10.08, 7.41], [-4.35, -6.91, 7.43], [-5.81, -5.69, 7.67], [-4.35, -8.5, 8.25], [-5.81, -8.52, 9.26], [-5.8, -5.66, 9.49], [-4.35, -5.7, 10.45], [-5.8, -8.42, 11.14], [-4.35, -7.25, 11.24], [-4.35, -9.77, 11.34], [-5.81, -8.58, 13.09], [-2.9, -11.11, 13.22], [-4.35, -9.94, 13.26], [-5.81, -7.06, 14.03], [-4.35, -7.11, 15.01], [-4.35, -9.81, 15.12], [-5.81, -9.86, 16.1], [-4.35, -6.98, 16.87], [-5.81, -5.81, 16.91], [-2.9, -8.34, 17.04], [-4.35, -7.16, 18.79], [-4.35, -9.69, 18.92], [-5.81, -8.51, 18.96], [-4.35, -5.63, 19.73], [-5.81, -5.68, 20.71], [-5.81, -8.39, 20.82], [-4.35, -8.44, 21.8], [-5.81, -11.17, 22.57], [-4.35, -9.99, 22.61], [-4.35, -6.91, 22.74], [-5.81, -5.73, 24.5], [-2.89, -8.26, 24.62], [-4.35, -7.09, 24.67], [-5.82, -9.82, 25.41], [-4.36, -9.86, 26.35], [-4.34, -6.97, 26.53], [-2.89, -6.98, 27.52], [-4.33, -9.86, 28.16], [-2.94, -8.59, 28.24], [-2.94, -11.11, 28.45], [-7.26, -10.08, 7.41], [-7.26, -6.91, 7.43], [-2.9, -5.69, 7.67], [-7.26, -8.5, 8.25], [-2.9, -8.52, 9.26], [-2.9, -5.66, 9.49], [-7.26, -5.7, 10.45], [-2.9, -8.42, 11.14], [-7.26, -7.25, 11.24], [-7.26, -9.77, 11.34], [-2.9, -8.58, 13.09], [-5.81, -11.11, 13.22], [-7.26, -9.94, 13.26], [-2.9, -7.06, 14.03], [-7.26, -7.11, 15.01], [-7.26, -9.81, 15.12], [-2.9, -9.86, 16.1], [-7.26, -6.98, 16.87], [-2.9, -5.81, 16.91], [-5.81, -8.34, 17.04], [-7.26, -7.16, 18.79], [-7.26, -9.69, 18.92], [-2.9, -8.51, 18.96], [-7.26, -5.63, 19.73], [-2.9, -5.68, 20.71], [-2.9, -8.39, 20.82], [-7.26, -8.44, 21.8], [-2.9, -11.17, 22.57], [-7.26, -9.99, 22.61], [-7.26, -6.91, 22.74], [-2.89, -5.74, 24.49], [-5.8, -8.26, 24.61], [-7.25, -7.08, 24.67], [-2.87, -9.8, 25.44], [-7.24, -9.83, 26.44], [-7.22, -6.99, 26.55], [-5.77, -7.02, 27.54], [-7.29, -9.82, 28.37], [-5.67, -8.53, 28.52], [-5.8, -11.03, 28.41], [-5.7, -8.34, 43.0], [-2.86, -8.93, 42.74], [-4.35, -5.66, 42.2], [-7.23, -6.34, 42.19], [-2.71, -7.64, 40.15], [-5.62, -8.22, 40.02], [-7.01, -4.93, 39.43], [-4.11, -5.5, 39.28], [-5.41, -6.86, 37.4], [-2.5, -7.44, 37.24], [-3.89, -4.15, 36.63], [-6.79, -4.72, 36.48], [-2.29, -6.07, 34.58], [-5.19, -6.64, 34.43], [-8.03, -8.96, 33.86], [-3.71, -3.93, 33.69], [-4.95, -5.23, 31.69], [-2.08, -5.89, 31.66], [-5.14, -8.24, 30.98], [-7.97, -8.94, 30.96], [-4.25, -2.73, 43.0], [-1.41, -3.32, 42.74], [-2.9, -0.05, 42.2], [-5.78, -0.73, 42.19], [-1.26, -2.03, 40.15], [-4.17, -2.61, 40.02], [-8.46, -10.54, 39.43], [-5.56, -11.11, 39.28], [-3.95, -1.25, 37.4], [-1.05, -1.83, 37.24], [-5.34, -9.76, 36.63], [-8.25, -10.33, 36.48], [-0.83, -0.45, 34.59], [-3.73, -1.04, 34.45], [-6.6, -3.34, 33.88], [-5.13, -9.53, 33.7], [-6.39, -10.87, 31.77], [-0.59, -0.28, 31.63], [-3.46, -2.61, 31.02], [-6.49, -3.32, 31.0]], "largest_force_eV_per_A": 0.056}, "run_times": ["structure search with the learned potential PET-MAD and D3 (200 atoms): 405 s on 16 vCPUs (AMD EPYC).", "r²SCAN+rVV10 potentials and edges of a bulk crystal in our DFT code (10 atoms): 5 s on 16 vCPUs (Intel Xeon).", "HSE06 band edges of a bulk crystal in our DFT code (10 atoms): 27 s on 16 vCPUs (Intel Xeon).", "r²SCAN+rVV10 relaxation of a slab in our DFT code, 3 runs (40 to 200 atoms): 62 to 967 s each on 16 vCPUs (Intel Xeon).", "r²SCAN+rVV10 single point of a slab in our DFT code (200 atoms): 229 s on 60 vCPUs (Intel Xeon).", "r²SCAN+rVV10 single point of a slab in our DFT code, 2 runs (40 to 160 atoms): 67 to 228 s each on 16 vCPUs (AMD EPYC, Intel Xeon)."]}